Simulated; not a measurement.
{"formula": "Ti3NbSn2", "space_group": "P-3m1", "property": "magnetic ground state among collinear orders", "method": {"name": "r²SCAN", "program": "dft", "known_error": "On metals with no moment on V to Ni or in an f shell in our tests, it told rightly whether a magnet has a net moment or is an antiferromagnet in 4 of 7, gave moments to 7 of 18 that have no magnetic order, and made weak magnets' moments several times too large. Its competing phases and elements may have used any of our builds. Put on one zero, their energies agreed within 0.13 meV per atom in nine of ten, but about one magnetic run in fifty ended in another state."}, "notes": ["The moments are spins alone, and a site's is that within a sphere whose radius is about 0.4 of its atom's shortest bond.", "A label such as Ti1 counts that element's sites, in the structure's order.", "The values with spin–orbit coupling rest on a further run, with no atom moved and the spins started along c. All the others leave it out."], "caution": "Some of these results are doubtful; see the notes after them.", "values": {"magnetic_order": "antiferromagnetic", "kind_of_order_is_decided_in_this_method": true, "net_moment_μB_per_formula_unit": 0.0, "site_moments_μB": {"Ti1": [0.6, -0.6], "Ti2": [0.27, -0.27]}, "with_spin_orbit": {"sizes_of_spin_moments_μB": {"Ti": {"from": 0.24, "to": 0.6}}}, "without_it_on_the_same_k_points": {"sizes_of_spin_moments_μB": {"Ti": {"from": 0.24, "to": 0.6}}}, "list_of_orders": [{"order": "the ground state's order (spins opposed in all of the Ti1–Ti2 pairs at 3.20 Å)", "energy_meV_per_magnetic_atom": -8.7}, {"order": "no moments", "energy_meV_per_magnetic_atom": 0}]}, "structure": {"cell": {"a": 4.698, "c": 5.711}, "sites": [["Ti", "1a", 0, 0, 0], ["Ti", "2d", "1/3", "2/3", 0.2986], ["Nb", "1b", 0, 0, 0.5], ["Sn", "2d", "1/3", "2/3", 0.7822]], "relaxed_in": "r²SCAN", "starting_structure": "a guess, made by putting other elements into another crystal's structure, and relaxing or resizing it with learned potentials"}, "ground_state": {"method": "r²SCAN", "program": "dft", "energy_above_hull_meV_per_atom": 0}, "notes_on_the_results": {"notes": ["By their coarse meshes of k-points, the list's energies can be several meV off.", "Spins are parallel out to 4.70 Å, and opposed in all of the Ti1–Ti1 pairs at 5.71 Å and in all at 7.39 Å. That leaves out the Ti atoms with smaller moments. The spins form alternating (001) layers, 5.7 Å apart. Only some starts reach its moments, and DFT often gives such a metal moments that the real one lacks, so this one's may not be real.", "This is the lowest state found from seven collinear starts. The list's distances and energies, per magnetic atom, are from rougher runs with fewer k-points, on the structure relaxed from parallel spins. With the full k-points, and relaxed only where that promised a gain, this state lies 12.6 meV per magnetic atom below the state without moments. Relaxing this order promised next to no gain, so its structure is the one to which the parallel start relaxed. The atoms that count as magnetic here are 1/3 of the Ti."]}}